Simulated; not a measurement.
{"series": "Adsorption of EtSH on monoclinic ZrO₂(-111)", "what_changes": "how the surface is ended", "about": "These values are gathered from the members' own records, and the series may have further members that aren't given here. A pair of members is compared in the methods that have both. The methods disagree on it if two put it in opposite orders, each by more than any stated margin, and it's otherwise too close to tell if one is within that margin. Signs are counted likewise. A percentage is null where the mean size is within the margin. Agreement between methods doesn't show that they're right.", "quantities": [{"quantity": "adsorption energy, in eV", "methods_and_checks": ["Plane-wave PAW DFT, with one adsorbate in a periodic slab's cell. A learned potential proposed the poses, r²SCAN+rVV10 relaxed the best, and the other functionals took its lowest structure, which they relaxed again on metals and left as it was elsewhere, so another form may be lower in them. Each value is for the lowest structure found in which the adsorbate stays whole, counted from the clean slab and the free adsorbate, and is negative for binding. A member that reacted in every start, or in effect in its lowest structure, is missing. Reactions weren't searched for and no barrier was calculated, so a member with no remark on a lower product may be only metastable too. Members can also differ in their cell, as each one's coverage shows, and unlike surfaces in their slab's thickness and in how fully they're ended."], "members": [{"member": "bare monoclinic ZrO₂(-111)", "note": "0.8 per nm²; S bonded to the surface's Zr at 2.82 Å, hydrogen-bonded; its class is unchecked against measurements", "r²SCAN+rVV10": -1.1, "rev-vdW-DF2": -0.98, "RPBE-D3": -0.95, "HSE06-D3": -1.2, "ωB97M-V": -1.08}, {"member": "fluorinated monoclinic ZrO₂(-111), with 18.0 F per nm²", "note": "0.8 per nm²; S bonded to the surface's Zr at 2.93 Å, with 1 Zr–F bond of the slab opened; counted from a metastable form of the clean slab; its class is unchecked against measurements", "r²SCAN+rVV10": -0.93, "rev-vdW-DF2": -0.79, "RPBE-D3": -0.67, "HSE06-D3": -1.05, "ωB97M-V": -0.93}, {"member": "hydroxylated monoclinic ZrO₂(-111), with 4.5 bridging OH per nm²", "note": "0.8 per nm²; S bonded to the surface's Zr at 2.90 Å, hydrogen-bonded; the search also met a lower product of a reaction, at -1.35 eV in r²SCAN+rVV10; its class is unchecked against measurements", "r²SCAN+rVV10": -0.92, "rev-vdW-DF2": -0.81, "RPBE-D3": -0.82, "HSE06-D3": -1.05, "ωB97M-V": -0.94}, {"member": "hydroxylated monoclinic ZrO₂(-111), with 2.3 terminal OH, 2.3 bridging OH and 2.3 H₂O per nm²", "note": "0.8 per nm²; S bonded to the surface's Zr at 2.89 Å; its class is unchecked against measurements", "r²SCAN+rVV10": -0.97, "rev-vdW-DF2": -0.81, "RPBE-D3": -0.81, "HSE06-D3": -1.02, "ωB97M-V": -0.97}], "agreement": {"margin": 0.05, "all methods": {"on_each_member's_sign": {"agree": 4, "disagree": 0}, "on_each_pair's_order": {"agree": 3, "disagree": 0, "too_close_to_tell": 3}}, "rev-vdW-DF2 against r²SCAN+rVV10": {"on_each_member's_sign": {"agree": 4, "disagree": 0}, "on_each_pair's_order": {"agree": 3, "disagree": 0, "too_close_to_tell": 3}, "mean_difference": 0.133, "mean_absolute_difference_as_percent_of_the_mean_size": 13.5, "mean_absolute_difference_in_changes_between_members_as_percent_of_their_mean_size": 29.3}, "RPBE-D3 against r²SCAN+rVV10": {"on_each_member's_sign": {"agree": 4, "disagree": 0}, "on_each_pair's_order": {"agree": 3, "disagree": 0, "too_close_to_tell": 3}, "mean_difference": 0.168, "mean_absolute_difference_as_percent_of_the_mean_size": 17.1, "mean_absolute_difference_in_changes_between_members_as_percent_of_their_mean_size": 84.5}, "HSE06-D3 against r²SCAN+rVV10": {"on_each_member's_sign": {"agree": 4, "disagree": 0}, "on_each_pair's_order": {"agree": 3, "disagree": 0, "too_close_to_tell": 3}, "mean_difference": -0.1, "mean_absolute_difference_as_percent_of_the_mean_size": 10.2, "mean_absolute_difference_in_changes_between_members_as_percent_of_their_mean_size": 44.8}, "ωB97M-V against r²SCAN+rVV10": {"on_each_member's_sign": {"agree": 4, "disagree": 0}, "on_each_pair's_order": {"agree": 3, "disagree": 0, "too_close_to_tell": 3}, "mean_difference": 0.0, "mean_absolute_difference_as_percent_of_the_mean_size": 1.0, "mean_absolute_difference_in_changes_between_members_as_percent_of_their_mean_size": 20.7}}}]}